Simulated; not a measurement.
{"formula": "NbVMn", "space_group": "Amm2", "property": "plasma frequency and Fermi velocity", "method": {"name": "r²SCAN", "program": "The DFT code and BoltzTraP2 26.3.1", "known_error": "In our tests on 28 metals, its plasma frequencies missed the measured ones by 13% in the median and were mostly too high, most of all in the magnets Fe and FeSn, at 1.7 and 2.6 times the measured."}, "notes": ["BoltzTraP2 interpolated the bands from 766 irreducible k-points. The sums over the Fermi surface are at 300 K, without spin–orbit coupling. The plasma frequency is Drude's, unscreened. All electrons are taken to have one mean free path λ, which isn't calculated. Correlations that make electrons heavier are left out.", "These are the figures of the magnetic order that is given, and can change much with that order.", "The remaining notes are on the crystal's structure and ground state.", "r²SCAN can give a metal moments that are too large, or that the real one lacks, and can choose the wrong order."], "caution": "The crystal's structure or ground state is in some doubt; see the notes after the results.", "structure": {"cell": {"a": 8.132, "b": 5.025, "c": 8.574}, "sites": [["Nb", "4c", 0.1888, 0, 0], ["Nb", "4c", 0.3105, 0, 0.3296], ["V", "2a", 0, 0, 0.4989], ["V", "2b", 0.5, 0, 0.8421], ["V", "4d", 0, 0.2475, 0.2516], ["Mn", "4c", 0.2565, 0, 0.6648], ["Mn", "4e", 0.5, 0.2458, 0.0818]], "relaxed_in": "r²SCAN", "starting_structure": "a guess, made by putting other elements into another crystal's structure, and relaxing or resizing it with learned potentials"}, "values": {"plasma_frequency_eV": 1.39, "rms_fermi_velocity_1e5_m_per_s": 1.19, "resistivity_times_mean_free_path_1e-16_ohm_m2": 33.4, "lowest_plasma_frequency_eV": 1.34, "highest_plasma_frequency_eV": 1.46, "resistivity_times_mean_free_path_along_best_axis_1e-16_ohm_m2": 31.8, "resistivity_times_mean_free_path_along_worst_axis_1e-16_ohm_m2": 35.1}, "ground_state": {"method": "r²SCAN", "program": "dft", "energy_above_hull_meV_per_atom": 82, "magnetic_order": "antiferromagnetic", "kind_of_order_is_decided_in_this_method": false}, "notes_on_the_results": {"notes": ["The plasma frequency is 1.46 eV along a, 1.35 along b and 1.34 along c, with a root mean square of 1.39. On their own k-mesh, these sums have 0.76 states per eV and atom at the Fermi level.", "The resistivity times λ is 31.8 × 10⁻¹⁶ Ω m² along a, 33.6 along c and 35.1 along b, with a harmonic mean of 33.4.", "The remaining notes are on the crystal's structure and ground state.", "Another structure of this formula, one built by analogy with a form of NbVCr, in space group Imma, lies 34 meV per atom below the crystal.", "The magnetic order is undecided, since the lowest states are too close to rank with confidence.", "Against the structure on which the magnetic orders were first compared, the lowest one's relaxation shifts atoms by up to 0.11 Å."]}, "run_times": {"this_property": ["r²SCAN single point with band energies, 12 runs (24 atoms, 240 k-points, spin-polarised): from 91 s (bands at 50 k-points) to 3.5 min (bands at 290 k-points) on 16 vCPUs (AMD EPYC), summing to 35 min.", "BoltzTraP2, band interpolation and Boltzmann transport, 4 runs (24 atoms, 26 bands): from 7 s (50 irreducible k-points) to 11 s (766 irreducible k-points) on 4 vCPUs (AMD EPYC), summing to 32 s.", "Together these used 9.3 vCPU-hours."]}}